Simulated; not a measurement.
{"material": "perovskite BaTiO₃ with 2 Y for Ba and 2 Al for Ti in 8 formula units, with its cations in a quasi-random order, stress-free", "wanted": "its energy against competing phases", "series": ["perovskite ATiO₃ with 2 Y for A and 2 Al for Ti in 8 formula units, with its cations in a quasi-random order, stress-free: A changes", "perovskite BaTiO₃ with 2 M for Ba and 2 Al for Ti in 8 formula units, with its cations in a quasi-random order, stress-free: M changes", "perovskite BaTiO₃ with n times 1 Y for Ba and 1 Al for Ti, with its cations in a quasi-random order, stress-free: the share changes"], "method": "Plane-wave PAW DFT in VASP 6.6.1 (a patched build, r10), at 0 K and without spin, in a neutral periodic cell, Ba₆Y₂Ti₆Al₂O₂₄. It has a cutoff of 600 eV, mostly the GW potentials, a correction for Pulay stress, and 8 k-points, moved a quarter of a step off Γ. Its cations' order is the one in that cell whose pair correlations are nearest to a random alloy's. The learned potential PET-MAD searched for distortions from 34 shaken starts, and PBEsol relaxed its lowest 2 minima and went on from the lowest. As the cell repeats, its added Y and Al atoms form endless rows of sites under 4 Å apart. Each functional relaxed the atoms and the lattice itself, and went on downhill wherever a vibration at Γ was unstable, alone or with a strain, whose stiffness was taken from the learned potential. So only distortions with this cell's period were tried. Each other phase has its own search and relaxations, in a cell and on a k-mesh of its own. HSE06's energies are for the r²SCAN+rVV10 structures, as PBEsol's on a fine k-mesh plus the hybrid's change from it on a coarse one.", "definitions": "A formula unit is that of the undoped host, BaTiO₃, with its share of any added or missing atoms. Energies have no zero-point or thermal part, and no surfaces. A cell's framework is the bonds of the cations on Ti's sites, up to 1.3 times each one's mean length. The cell counts as its phase while it keeps most of the ideal framework's bonds, gains few others, and keeps roughly its shape, so it may be tilted, distorted, or rebuilt around a dopant. Coordinations are Hoppe's effective ones. Other compounds of these elements, which weren't tried, may lie lower.", "known_errors": ["These energies have no check against measurements for such oxides.", "In four cases, finer k-meshes moved these energies by up to 1.5 meV per formula unit (6% of that difference), and HSE06's by up to 4 meV (1% of that one).", "A doped cell is one arrangement, and not an average over them. So the arrangement, and the cell's shape, can decide the sign of a change, and of a trend with the share.", "The learned potential slightly favours polar forms. Of the first 135 cells that were searched again from another seed, two ended lower, by 1 and 4 meV per formula unit. "], "a_formula_unit_could_split_into": {"perovskite BaTiO₃": 0.75, "perovskite YAlO₃": 0.25}, "its energy over the compounds into which it could split, in meV per formula unit": {"r²SCAN+rVV10": 336.6, "PBEsol": 304.6, "LDA": 310.2, "HSE06": 330.0, "methods_agree_on_the_sign": "yes"}, "each_phase_in_r²SCAN+rVV10": {"perovskite": {"space_group": "Cm", "a_b_c_A": [3.984, 3.908, 3.908], "volume_per_formula_unit_A3": 60.85, "mean_bond_A_and_coordination": {"Y": [2.477, 7.6], "Ba": [2.806, 11.8], "Ti": [1.951, 5.6], "Al": [1.957, 5.9]}, "framework's_bonds": {"ideal": 48, "lost": 0, "new": 0}, "largest_shift_from_an_ideal_site_A": 0.47, "HSE06_gap_eV": 3.72}, "perovskite BaTiO₃": {"space_group": "R3m", "a_b_c_A": [4.005, 4.005, 4.007], "volume_per_formula_unit_A3": 64.27, "mean_bond_A_and_coordination": {"Ba": [2.829, 11.9], "Ti": [1.952, 5.1]}, "framework's_bonds": {"ideal": 24, "lost": 0, "new": 0}, "largest_shift_from_an_ideal_site_A": 0.19, "HSE06_gap_eV": 3.87}, "perovskite YAlO₃": {"space_group": "Pnma", "a_b_c_A": [3.705, 3.705, 3.681], "volume_per_formula_unit_A3": 50.53, "mean_bond_A_and_coordination": {"Y": [2.368, 7.5], "Al": [1.902, 6.0]}, "framework's_bonds": {"ideal": 24, "lost": 0, "new": 0}, "largest_shift_from_an_ideal_site_A": 0.45, "HSE06_gap_eV": 7.38}}, "run_times": ["a search with the learned potential PET-MAD, 4 runs (20 to 40 atoms): 81 to 430 s each on 16 vCPUs (AMD EPYC, Intel Xeon).", "PBEsol relaxation in VASP, 5 runs (40 atoms): 325 to 513 s each on 32 vCPUs (AMD EPYC, Intel Xeon).", "PBEsol forces on displaced atoms in VASP, 4 runs (40 atoms): 1,585 to 2,459 s each on 32 vCPUs (AMD EPYC).", "r²SCAN+rVV10 relaxation in VASP, 2 runs (40 atoms): 779 to 1,542 s each on 32 vCPUs (AMD EPYC).", "PBEsol permittivity and Born charges by perturbation theory in VASP, 2 runs (40 atoms): 1,387 to 1,535 s each on 32 vCPUs (AMD EPYC).", "r²SCAN+rVV10 forces on displaced atoms in VASP, 3 runs (40 atoms): 776 to 1,213 s each on 32 vCPUs (AMD EPYC).", "r²SCAN+rVV10 relaxation under constant forces in VASP, 2 runs (40 atoms): 1,666 to 1,738 s each on 32 vCPUs (AMD EPYC).", "r²SCAN+rVV10 levels on a fine mesh in VASP (40 atoms): 836 s on 32 vCPUs (AMD EPYC).", "PBEsol relaxation under constant forces in VASP, 2 runs (40 atoms): 257 to 815 s each on 32 vCPUs (AMD EPYC, Intel Xeon).", "PBEsol levels on a fine mesh in VASP, 2 runs (40 atoms): 494 to 717 s each on 32 vCPUs (AMD EPYC).", "LDA relaxation in VASP, 2 runs (40 atoms): 468 to 762 s each on 32 vCPUs (AMD EPYC).", "LDA forces on displaced atoms in VASP, 3 runs (40 atoms): 360 to 1,342 s each on 32 vCPUs (AMD EPYC).", "LDA permittivity and Born charges by perturbation theory in VASP (40 atoms): 1,880 s on 32 vCPUs (AMD EPYC).", "LDA relaxation under constant forces in VASP, 2 runs (40 atoms): 306 to 479 s each on 32 vCPUs (Intel Xeon).", "LDA levels on a fine mesh in VASP (40 atoms): 497 s on 32 vCPUs (AMD EPYC).", "HSE06 single point in VASP, 3 runs (20 to 40 atoms): 238 to 1,096 s each on 32 vCPUs (AMD EPYC).", "dielectric-dependent hybrid single point in VASP (40 atoms): 1,009 s on 32 vCPUs (Intel Xeon).", "PBEsol relaxation in VASP, 6 runs (20 atoms): 72 to 265 s each on 16 vCPUs (AMD EPYC, Intel Xeon).", "PBEsol forces on displaced atoms in VASP, 4 runs (20 atoms): 243 to 845 s each on 16 vCPUs (AMD EPYC, Intel Xeon).", "r²SCAN+rVV10 relaxation in VASP, 2 runs (20 atoms): 420 to 628 s each on 16 vCPUs (AMD EPYC).", "PBEsol permittivity and Born charges by perturbation theory in VASP, 2 runs (20 atoms): 324 to 1,120 s each on 16 vCPUs (AMD EPYC, Intel Xeon).", "r²SCAN+rVV10 forces on displaced atoms in VASP, 4 runs (20 atoms): 353 to 859 s each on 16 vCPUs (AMD EPYC, Intel Xeon).", "LDA relaxation in VASP, 2 runs (20 atoms): 111 to 174 s each on 16 vCPUs (AMD EPYC, Intel Xeon).", "LDA forces on displaced atoms in VASP, 2 runs (20 atoms): 150 to 547 s each on 16 vCPUs (AMD EPYC, Intel Xeon).", "PBEsol levels on a fine mesh in VASP, 2 runs (20 atoms): 95 to 291 s each on 16 vCPUs (AMD EPYC)."]}